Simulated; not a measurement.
{"series": "Adsorption of aniline on α-Al₂O₃(1-102)", "what_changes": "how the surface is ended", "about": "These values are gathered from the members' own records, and the series may have further members that aren't given here. A pair of members is compared in the methods that have both. The methods disagree on it if two put it in opposite orders, each by more than any stated margin, and it's otherwise too close to tell if one is within that margin. Signs are counted likewise. A percentage is null where the mean size is within the margin. Agreement between methods doesn't show that they're right.", "quantities": [{"quantity": "adsorption energy, in eV", "methods_and_checks": ["Plane-wave PAW DFT, with one adsorbate in a periodic slab's cell. A learned potential proposed the poses, r²SCAN+rVV10 relaxed the best, and the other functionals took its lowest structure, which they relaxed again on metals and left as it was elsewhere, so another form may be lower in them. Each value is for the lowest structure found in which the adsorbate stays whole, counted from the clean slab and the free adsorbate, and is negative for binding. A member that reacted in every start, or in effect in its lowest structure, is missing. Reactions weren't searched for and no barrier was calculated, so a member with no remark on a lower product may be only metastable too. Members can also differ in their cell, as each one's coverage shows, and unlike surfaces in their slab's thickness and in how fully they're ended."], "members": [{"member": "bare α-Al₂O₃(1-102)", "note": "0.8 per nm²; N bonded to the surface's Al at 2.06 Å, hydrogen-bonded", "r²SCAN+rVV10": -1.97, "rev-vdW-DF2": -1.77, "RPBE-D3": -1.77, "HSE06-D3": -2.09, "ωB97M-V": -2.08}, {"member": "fluorinated α-Al₂O₃(1-102), with 8.2 terminal F and 8.2 bridging F per nm²", "note": "0.8 per nm²; N bonded to the surface's Al at 1.93 Å, hydrogen-bonded, with 2 Al–O and 2 Al–F bonds of the slab opened; counted from a metastable form of the clean slab; its class is unchecked against measurements", "r²SCAN+rVV10": -2.47, "rev-vdW-DF2": -2.2, "RPBE-D3": -2.1, "HSE06-D3": -2.46, "ωB97M-V": -2.54}, {"member": "hydroxylated α-Al₂O₃(1-102), with 4.1 terminal OH and 4.1 bridging OH per nm²", "note": "0.8 per nm²; N bonded to the surface's Al at 2.03 Å, hydrogen-bonded; counted from a metastable form of the clean slab; its class is unchecked against measurements", "r²SCAN+rVV10": -2.06, "rev-vdW-DF2": -1.81, "RPBE-D3": -1.87, "HSE06-D3": -2.13, "ωB97M-V": -2.13}], "agreement": {"margin": 0.05, "all methods": {"on_each_member's_sign": {"agree": 3, "disagree": 0}, "on_each_pair's_order": {"agree": 2, "disagree": 0, "too_close_to_tell": 1}}, "rev-vdW-DF2 against r²SCAN+rVV10": {"on_each_member's_sign": {"agree": 3, "disagree": 0}, "on_each_pair's_order": {"agree": 2, "disagree": 0, "too_close_to_tell": 1}, "mean_difference": 0.24, "mean_absolute_difference_as_percent_of_the_mean_size": 11.1, "mean_absolute_difference_in_changes_between_members_as_percent_of_their_mean_size": 14.0}, "RPBE-D3 against r²SCAN+rVV10": {"on_each_member's_sign": {"agree": 3, "disagree": 0}, "on_each_pair's_order": {"agree": 3, "disagree": 0}, "mean_difference": 0.253, "mean_absolute_difference_as_percent_of_the_mean_size": 11.7, "mean_absolute_difference_in_changes_between_members_as_percent_of_their_mean_size": 36.0}, "HSE06-D3 against r²SCAN+rVV10": {"on_each_member's_sign": {"agree": 3, "disagree": 0}, "on_each_pair's_order": {"agree": 2, "disagree": 0, "too_close_to_tell": 1}, "mean_difference": -0.06, "mean_absolute_difference_as_percent_of_the_mean_size": 3.1, "mean_absolute_difference_in_changes_between_members_as_percent_of_their_mean_size": 26.0}, "ωB97M-V against r²SCAN+rVV10": {"on_each_member's_sign": {"agree": 3, "disagree": 0}, "on_each_pair's_order": {"agree": 2, "disagree": 0, "too_close_to_tell": 1}, "mean_difference": -0.0833, "mean_absolute_difference_as_percent_of_the_mean_size": 3.8, "mean_absolute_difference_in_changes_between_members_as_percent_of_their_mean_size": 8.0}}}]}